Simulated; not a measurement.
{"series": "Vacancies, alone or with a guest, diffusing along the Σ3 (111)[1-10] symmetric tilt boundary of RhAl (CsCl type)", "what_changes": "the moving element", "about": "These values are gathered from the members' own records, and the series may have further members that aren't given here. A pair of members is compared in the methods that have both. The methods disagree on it if two put it in opposite orders, each by more than any stated margin, and it's otherwise too close to tell if one is within that margin. Signs are counted likewise. A percentage is null where the mean size is within the margin. Agreement between methods doesn't show that they're right.", "quantities": [{"quantity": "migration barrier in the easiest direction, in eV", "methods_and_checks": [{"for": ["Mg in place of Al, with one Al vacancy", "Mg in place of Rh, with one Rh vacancy", "the Al vacancy", "Si in place of Al, with one Al vacancy", "Si in place of Rh, with one Rh vacancy", "P in place of Al, with one Al vacancy", "P in place of Rh, with one Rh vacancy", "S in place of Al, with one Al vacancy", "S in place of Rh, with one Rh vacancy", "Cl in place of Al, with one Al vacancy", "Cl in place of Rh, with one Rh vacancy", "Ti in place of Al, with one Al vacancy", "Ti in place of Rh, with one Rh vacancy", "Ni in place of Al, with one Al vacancy", "Ni in place of Rh, with one Rh vacancy", "Cu in place of Al, with one Al vacancy", "Cu in place of Rh, with one Rh vacancy", "Zn in place of Al, with one Al vacancy", "Zn in place of Rh, with one Rh vacancy", "Ge in place of Al, with one Al vacancy", "Ge in place of Rh, with one Rh vacancy", "Zr in place of Al, with one Al vacancy", "Zr in place of Rh, with one Rh vacancy", "Nb in place of Al, with one Al vacancy", "Nb in place of Rh, with one Rh vacancy", "Mo in place of Al, with one Al vacancy", "Mo in place of Rh, with one Rh vacancy", "Ru in place of Al, with one Al vacancy", "Ru in place of Rh, with one Rh vacancy", "the Rh vacancy", "Pd in place of Rh, with one Rh vacancy", "Ag in place of Al, with one Al vacancy", "Ag in place of Rh, with one Rh vacancy", "In in place of Al, with one Al vacancy", "In in place of Rh, with one Rh vacancy", "Sn in place of Al, with one Al vacancy", "Sn in place of Rh, with one Rh vacancy", "Ta in place of Al, with one Al vacancy", "Ta in place of Rh, with one Rh vacancy", "W in place of Al, with one Al vacancy", "W in place of Rh, with one Rh vacancy"], "about": "r²SCAN forms and saddles in the DFT code, from a learned potential's search, with the other methods as single points on those structures, scaled to their own lattices. They're at 0 K, with one defect in a small periodic cell. Each migration barrier counts from the lowest state in its own cell, so a boundary that binds the mover can have a higher one than the crystal and still carry more. A migration barrier leaves out the cost of forming the defect. Antisites weren't sought beside a guest, while one of the host's own defects stands for any small group that was found with that atom less or more. Too few measurements could be compared to pass or fail our migration barriers in conducting compounds. Such measurements disagree widely, and a film may have open gaps between its grains."}, {"for": ["Cr in place of Al, with one Al vacancy", "Cr in place of Rh, with one Rh vacancy", "Mn in place of Al, with one Al vacancy", "Mn in place of Rh, with one Rh vacancy", "Co in place of Al, with one Al vacancy", "Co in place of Rh, with one Rh vacancy"], "about": "r²SCAN forms and saddles in the DFT code, from a learned potential's search, with the other methods as single points on those structures, scaled to their own lattices. They're at 0 K, with one defect in a small periodic cell. Each migration barrier counts from the lowest state in its own cell, so a boundary that binds the mover can have a higher one than the crystal and still carry more. A migration barrier leaves out the cost of forming the defect. Antisites weren't sought beside a guest, while one of the host's own defects stands for any small group that was found with that atom less or more. Too few measurements could be compared to pass or fail our migration barriers in conducting compounds. Such measurements disagree widely, and a film may have open gaps between its grains."}], "members": [{"member": "Mg in place of Al, with one Al vacancy", "r²SCAN": 2.68, "RPBE": 2.46}, {"member": "Mg in place of Rh, with one Rh vacancy", "note": "For Mg in place of Rh, with one Rh vacancy, at the boundary: its route along [1-10] passes a form with an atom on another element's site, and such routes weren't sought systematically. For Mg in place of Rh, with one Rh vacancy, at the boundary: its highest hop along [1-10] moves 3 atoms at once, by 7.7 Å in all, in a cell only 8.4 Å wide, so its barrier may depend on that width.", "r²SCAN": 2.35, "PBEsol": 2.33, "RPBE": 2.02}, {"member": "the Al vacancy", "r²SCAN": 1.89, "PBEsol": 1.98, "RPBE": 1.69}, {"member": "Si in place of Al, with one Al vacancy", "r²SCAN": 2.08, "PBEsol": 2.12, "RPBE": 1.81}, {"member": "Si in place of Rh, with one Rh vacancy", "note": "For Si in place of Rh, with one Rh vacancy, at the boundary: its route along [1-10] passes a form with an atom on another element's site, and such routes weren't sought systematically.", "r²SCAN": 2.12, "PBEsol": 1.89, "RPBE": 1.76}, {"member": "P in place of Al, with one Al vacancy", "r²SCAN": 1.64, "PBEsol": 1.74, "RPBE": 1.46}, {"member": "P in place of Rh, with one Rh vacancy", "r²SCAN": 1.9, "PBEsol": 1.82, "RPBE": 1.55}, {"member": "S in place of Al, with one Al vacancy", "r²SCAN": 1.47, "PBEsol": 1.46, "RPBE": 1.33}, {"member": "S in place of Rh, with one Rh vacancy", "note": "For S in place of Rh, with one Rh vacancy, at the boundary: its route along [1-10] passes a form with an atom on another element's site, and such routes weren't sought systematically.", "r²SCAN": 1.82, "PBEsol": 1.8, "RPBE": 1.57}, {"member": "Cl in place of Al, with one Al vacancy", "r²SCAN": 1.84, "PBEsol": 1.82, "RPBE": 1.67}, {"member": "Cl in place of Rh, with one Rh vacancy", "note": "For Cl in place of Rh, with one Rh vacancy, at the boundary: its route along [1-10] passes a form with an atom on another element's site, and such routes weren't sought systematically.", "r²SCAN": 1.91, "PBEsol": 1.99, "RPBE": 1.65}, {"member": "Ti in place of Al, with one Al vacancy", "r²SCAN": 2.62, "PBEsol": 2.73, "RPBE": 2.42}, {"member": "Ti in place of Rh, with one Rh vacancy", "note": "For Ti in place of Rh, with one Rh vacancy, at the boundary: its route along [1-10] passes a form with an atom on another element's site, and such routes weren't sought systematically. For Ti in place of Rh, with one Rh vacancy, at the boundary: the final single point at its highest point along [1-10] is magnetic, which lowers it by 0.05 eV in r²SCAN, and it wasn't relaxed in that state.", "r²SCAN": 2.39, "PBEsol": 2.41, "RPBE": 2.12}, {"member": "Cr in place of Al, with one Al vacancy", "r²SCAN": 2.53, "PBEsol": 2.46, "RPBE": 2.24}, {"member": "Cr in place of Rh, with one Rh vacancy", "note": "For Cr in place of Rh, with one Rh vacancy, at the boundary: its route along [1-10] passes a form with an atom on another element's site, and such routes weren't sought systematically.", "r²SCAN": 2.21, "PBEsol": 2.06, "RPBE": 1.82}, {"member": "Mn in place of Al, with one Al vacancy", "r²SCAN": 2.4, "PBEsol": 2.6, "RPBE": 2.23}, {"member": "Mn in place of Rh, with one Rh vacancy", "note": "For Mn in place of Rh, with one Rh vacancy, at the boundary: its route along [1-10] passes a form with an atom on another element's site, and such routes weren't sought systematically.", "r²SCAN": 2.23, "PBEsol": 2.16, "RPBE": 1.89}, {"member": "Co in place of Al, with one Al vacancy", "r²SCAN": 2.21, "PBEsol": 2.07, "RPBE": 1.84}, {"member": "Co in place of Rh, with one Rh vacancy", "note": "For Co in place of Rh, with one Rh vacancy, at the boundary: its route along [1-10] passes a form with an atom on another element's site, and such routes weren't sought systematically. For Co in place of Rh, with one Rh vacancy, at the boundary: its highest hop along [1-10] moves 3 atoms at once, by 7.3 Å in all, in a cell only 8.4 Å wide, so its barrier may depend on that width.", "r²SCAN": 2.28, "PBEsol": 2.61, "RPBE": 2.25}, {"member": "Ni in place of Al, with one Al vacancy", "r²SCAN": 2.28, "PBEsol": 2.2, "RPBE": 1.95}, {"member": "Ni in place of Rh, with one Rh vacancy", "note": "For Ni in place of Rh, with one Rh vacancy, at the boundary: its route along [1-10] passes a form with an atom on another element's site, and such routes weren't sought systematically.", "r²SCAN": 2.1, "PBEsol": 1.92, "RPBE": 1.73}, {"member": "Cu in place of Al, with one Al vacancy", "r²SCAN": 2.2, "PBEsol": 2.22, "RPBE": 1.98}, {"member": "Cu in place of Rh, with one Rh vacancy", "note": "For Cu in place of Rh, with one Rh vacancy, at the boundary: its route along [1-10] passes a form with an atom on another element's site, and such routes weren't sought systematically.", "r²SCAN": 2.12, "PBEsol": 2.12, "RPBE": 1.84}, {"member": "Zn in place of Al, with one Al vacancy", "r²SCAN": 2.07, "PBEsol": 2.17, "RPBE": 1.86}, {"member": "Zn in place of Rh, with one Rh vacancy", "note": "For Zn in place of Rh, with one Rh vacancy, at the boundary: its route along [1-10] passes a form with an atom on another element's site, and such routes weren't sought systematically.", "r²SCAN": 2.3, "PBEsol": 2.2, "RPBE": 1.94}, {"member": "Ge in place of Al, with one Al vacancy", "r²SCAN": 2.17, "PBEsol": 2.11, "RPBE": 1.9}, {"member": "Ge in place of Rh, with one Rh vacancy", "note": "For Ge in place of Rh, with one Rh vacancy, at the boundary: its route along [1-10] passes a form with an atom on another element's site, and such routes weren't sought systematically. For Ge in place of Rh, with one Rh vacancy, at the boundary: its highest hop along [1-10] moves 3 atoms at once, by 6.7 Å in all, in a cell only 8.4 Å wide, so its barrier may depend on that width.", "r²SCAN": 2.12, "PBEsol": 2.01, "RPBE": 1.84}, {"member": "Zr in place of Al, with one Al vacancy", "r²SCAN": 3.76, "PBEsol": 3.66, "RPBE": 3.25}, {"member": "Zr in place of Rh, with one Rh vacancy", "note": "For Zr in place of Rh, with one Rh vacancy, at the boundary: its route along [1-10] passes a form with an atom on another element's site, and such routes weren't sought systematically.", "r²SCAN": 2.76, "PBEsol": 2.77, "RPBE": 2.39}, {"member": "Nb in place of Al, with one Al vacancy", "r²SCAN": 3.05, "PBEsol": 3.11, "RPBE": 2.69}, {"member": "Nb in place of Rh, with one Rh vacancy", "note": "For Nb in place of Rh, with one Rh vacancy, at the boundary: its route along [1-10] passes a form with an atom on another element's site, and such routes weren't sought systematically.", "r²SCAN": 2.55, "PBEsol": 2.51, "RPBE": 2.18}, {"member": "Mo in place of Al, with one Al vacancy", "r²SCAN": 2.35, "PBEsol": 2.49, "RPBE": 2.06}, {"member": "Mo in place of Rh, with one Rh vacancy", "note": "For Mo in place of Rh, with one Rh vacancy, at the boundary: the final single point at its highest point along [1-10] is magnetic, which lowers it by 0.15 eV in r²SCAN, and it wasn't relaxed in that state.", "r²SCAN": 2.6, "PBEsol": 2.69, "RPBE": 2.43}, {"member": "Ru in place of Al, with one Al vacancy", "note": "At the boundary its lowest form is Rh on Al, Ru on Rh and an empty site of Al, which in r²SCAN is 0.34 eV under the lowest listed one with no antisite. For Ru in place of Al, with one Al vacancy, at the boundary: its lowest form has an atom on another element's site, and might come apart. Such forms weren't sought systematically, so other cells may have one that was missed. In r²SCAN, at the relaxations' settings, it lies 0.33 eV under the lowest relaxed form with none, from which its barriers would be that much lower. For Ru in place of Al, with one Al vacancy, at the boundary: its route along [1-10] passes a form with an atom on another element's site, and such routes weren't sought systematically. For Ru in place of Al, with one Al vacancy, at the boundary: the final single point at its highest point along [1-10] is magnetic, which lowers it by 0.43 eV in r²SCAN, 0.09 eV in PBEsol and 0.16 eV in RPBE, and it wasn't relaxed in that state. For Ru in place of Al, with one Al vacancy, at the boundary: the final single points moved its barrier along [1-10] by -0.36 eV, or 16%, so another route might be lower at their settings.", "r²SCAN": 1.82, "PBEsol": 2.29, "RPBE": 1.87}, {"member": "Ru in place of Rh, with one Rh vacancy", "r²SCAN": 2.84, "PBEsol": 2.65, "RPBE": 2.39}, {"member": "the Rh vacancy", "r²SCAN": 2.12, "PBEsol": 2.04, "RPBE": 1.78}, {"member": "Pd in place of Rh, with one Rh vacancy", "note": "For Pd in place of Rh, with one Rh vacancy, at the boundary: its route along [1-10] passes a form with an atom on another element's site, and such routes weren't sought systematically.", "r²SCAN": 2.31, "PBEsol": 2.24, "RPBE": 1.99}, {"member": "Ag in place of Al, with one Al vacancy", "r²SCAN": 2.37, "PBEsol": 2.29, "RPBE": 2.15}, {"member": "Ag in place of Rh, with one Rh vacancy", "note": "For Ag in place of Rh, with one Rh vacancy, at the boundary: its route along [1-10] passes a form with an atom on another element's site, and such routes weren't sought systematically.", "r²SCAN": 2.41, "RPBE": 2.11}, {"member": "In in place of Al, with one Al vacancy", "r²SCAN": 3.54, "PBEsol": 3.49, "RPBE": 3.26}, {"member": "In in place of Rh, with one Rh vacancy", "note": "For In in place of Rh, with one Rh vacancy, at the boundary: its route along [1-10] passes a form with an atom on another element's site, and such routes weren't sought systematically.", "r²SCAN": 1.97, "PBEsol": 1.87, "RPBE": 1.64}, {"member": "Sn in place of Al, with one Al vacancy", "r²SCAN": 3.72, "PBEsol": 3.67, "RPBE": 3.38}, {"member": "Sn in place of Rh, with one Rh vacancy", "note": "For Sn in place of Rh, with one Rh vacancy, at the boundary: its route along [1-10] passes a form with an atom on another element's site, and such routes weren't sought systematically.", "r²SCAN": 1.76, "PBEsol": 1.7, "RPBE": 1.47}, {"member": "Ta in place of Al, with one Al vacancy", "r²SCAN": 3.28, "PBEsol": 3.33, "RPBE": 2.91}, {"member": "Ta in place of Rh, with one Rh vacancy", "note": "For Ta in place of Rh, with one Rh vacancy, at the boundary: its route along [1-10] passes a form with an atom on another element's site, and such routes weren't sought systematically.", "PBEsol": 2.45, "RPBE": 2.07}, {"member": "W in place of Al, with one Al vacancy", "r²SCAN": 2.69, "PBEsol": 2.87, "RPBE": 2.51}, {"member": "W in place of Rh, with one Rh vacancy", "note": "For W in place of Rh, with one Rh vacancy, at the boundary: its route along [1-10] passes a form with an atom on another element's site, and such routes weren't sought systematically.", "r²SCAN": 2.76, "PBEsol": 2.66, "RPBE": 2.46}]}, {"quantity": "segregation energy of the lowest state, in eV (negative where it's bound)"}, {"quantity": "migration barrier in the easiest direction less the perfect crystal's, in eV"}, {"quantity": "activation energy of that mover's dilute flux in the easiest direction less the perfect crystal's, in eV (with the segregation energy counted)"}]}